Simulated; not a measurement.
{"title": "O dissolved in fcc Co, between its sites and at its vacancies", "series": ["Light impurities in fcc Co, at vacancies", "Light impurities in fcc Co, between the sites", "O in elemental metals, at vacancies", "O in elemental metals, between the sites"], "method": "Plane-wave PAW DFT in VASP 6.6.1, in a neutral periodic cell of the ideal crystal, of fixed size, with no spin–orbit coupling. The crystal is treated as wholly ferromagnetic, even above its Curie point, and RPBE leads since r²SCAN overstates such metals' magnetism. No other magnetic order was tried. The learned potentials PET-MAD-S 1.6 and PET-OMAD-S 1.0 proposed structures and shaped the optimiser's steps, and give none of the values. RPBE relaxed them with quicker settings: a coarse 2×2×2 k-mesh, a smearing of 0.2 eV, a cutoff of 400 eV, and softer PAW datasets, some with fewer semicore shells. Those also gave the guest's force constants, by central differences with the host held still. Its final energies are single points at 500 eV, with the recommended or harder datasets, on a 6×6×6 mesh in the coarse mesh's density (Harris's energy), extrapolated from a smearing of 0.1 eV to none. For those each structure was given any symmetry that it had within 0.1 Å, and stretched to those datasets' lattice, which was relaxed at 800 eV. r²SCAN and PBEsol gave single points at those structures on the coarse mesh, stretched to each one's own lattice, and take RPBE's correction for the mesh and its force constants. Each relaxed its own gases and elements.", "search": "Each potential relaxed the guest from starts all over the crystal and within 2.8 Å of each vacancy, and shook the lowest forms. RPBE screened the unlike low ones by single points, and relaxed the likeliest. A lower form can be missed, and the guest meets no other defect or guest. Twenty random cases were searched again, harder and from another seed but with the same potentials. They gave no lower interstitial, and one trap that was 0.04 eV lower. ", "definitions": "A solution energy is that of putting one guest atom in the crystal, in the lowest form found, and is positive where that costs energy. It's static unless it has the zero-point energies, of the guest and the gas alone. At a vacancy the guest may take the empty site or lie beside it, and the removed atom joins the host. A binding energy is that gained when an interstitial guest meets a vacancy that is already there. A solubility is the guests per host atom in equilibrium with 1 bar of each named gas, for an ideal gas and guests that don't meet. Above about −2 it only says how far the guest's activity must fall for the solution to be dilute, and any compound that the guest forms with the host would cap it. Values at a temperature count the guest's own harmonic vibrations and its equivalent places, but not the host's vibrations, expansion, melting or changes of phase, which can be worth a decade or two. A relaxation volume is the defect's swelling of the crystal at a fixed shape: the rise in the cell's pressure times its volume, over the bulk modulus for an even scaling of the perfect crystal. A free crystal's can differ much where the crystal is anisotropic or its atoms shift under pressure, and a small one even in sign. The strain energy is roughly what the even swelling would release, and hasn't been taken off.", "known_errors": "The main method was set against measurements of B, C, N or O in metals, few of which are the metals of chips: 4 heats of solution were off by 35% on average (0.32 eV, at worst 0.76, and 1 too high), and their changes between hosts by 29%, with the right sign in 3 of the 3 large ones; 3 heats of solution under −2 eV were off by 3% on average (0.18 eV, at worst 0.25, and 2 too high), and their changes between hosts by 15%, with the right sign in 2 of the 2 large ones; 3 solubilities were off by 1.6 decades on average (at worst 1.6, and 1 too high). That missed our marks for the heats of solution. Any other quantity here is unchecked. In tests, a still finer mesh moved solution and binding energies by up to 0.07 eV (6%) in eight cases, harder datasets at 600 eV by up to 0.04 eV (1%) in six, and a self-consistent density moved five solution energies by up to 0.03 eV (1%). Seventeen metals' vacancies were within 3% of a second program's. The fine mesh's own correction can be 0.6 eV (20 to 60%), so the other methods, which borrow it, aren't wholly independent. The cell's size wasn't tested. Relaxation volumes come from the coarse mesh, and were up to 12% off for five interstitials, and probably about 20% for copper's vacancy, though one doubtful test gave 50%.", "host": {"name": "fcc Co", "structure": "face-centred cubic", "space_group": "Fm-3m (225)", "RPBE lattice constants, Å": [3.554, 3.554, 3.554], "RPBE bulk modulus, under a uniform stretch with no relaxation, GPa": 189, "supercell": "108 sites, about 10 Å or more from their images", "moment, μB per atom": {"RPBE": 1.71, "r²SCAN": 1.88, "PBEsol": 1.6}}, "forms": {"as an interstitial": {"solution energy, eV": {"from O₂ gas": {"static": {"RPBE": 0.16, "r²SCAN": -0.29, "PBEsol": -0.42}, "with zero-point energies": {"RPBE": 0.19, "r²SCAN": -0.27, "PBEsol": -0.39}}, "from H₂O, leaving H₂": {"static": {"RPBE": 2.52, "r²SCAN": 2.19, "PBEsol": 2.22}, "with zero-point energies": {"RPBE": 2.31, "r²SCAN": 1.97, "PBEsol": 1.99}}}, "agreement": "RPBE, r²SCAN and PBEsol put the static solution energy from O₂ gas from -0.42 to 0.16 eV, a spread of 362% of RPBE's value, and differ on its sign.", "log₁₀ of the solubility in this form": {"under O₂": {"100 °C": {"RPBE": -7.0, "r²SCAN": -0.8, "PBEsol": 0.9}, "400 °C": {"RPBE": -5.9, "r²SCAN": -2.5, "PBEsol": -1.6}, "800 °C": {"RPBE": -5.4, "r²SCAN": -3.2, "PBEsol": -2.6}}, "under H₂O and H₂": {"100 °C": {"RPBE": -33.7, "r²SCAN": -29.1, "PBEsol": -29.5}, "400 °C": {"RPBE": -19.6, "r²SCAN": -17.0, "PBEsol": -17.2}, "800 °C": {"RPBE": -12.9, "r²SCAN": -11.3, "PBEsol": -11.4}}}, "RPBE's lowest form": {"form": "The guest lies 1.78 Å from the nearest site, which is one of Co.", "guest's nearest atoms' distances, Å": {"Co": [1.94, 1.94, 1.94, 1.94, 1.94, 1.94]}, "guest's Bader charge, e": -1.11, "guest's Bader volume, Å³": 7.7, "guest's moment, μB": 0.17, "change in the cell's moment, μB": -0.3, "quanta of the guest's vibrations, meV": [51, 51, 51], "relaxation volume, Å³": 9.3, "strain energy of the fixed cell, eV": 0.04, "atoms around the guest (x y z from it, Å)": "Co 0.00 0.00 -1.94; Co 0.00 0.00 1.94; Co -1.94 0.00 0.00; Co 1.94 0.00 0.00; Co 0.00 -1.94 0.00; Co 0.00 1.94 0.00; Co -1.81 -1.81 -1.81; Co -1.81 1.81 -1.81; Co 1.81 -1.81 -1.81; Co 1.81 1.81 -1.81; Co -1.81 -1.81 1.81; Co -1.81 1.81 1.81; Co 1.81 -1.81 1.81; Co 1.81 1.81 1.81"}}, "at a vacancy": {"lone vacancy's formation energy, eV": {"RPBE": 1.7, "r²SCAN": 1.73, "PBEsol": 2.01}, "solution energy, with the making of the vacancy, eV": {"from O₂ gas": {"static": {"RPBE": 0.87, "r²SCAN": 0.36, "PBEsol": 0.55}, "with zero-point energies": {"RPBE": 0.9, "r²SCAN": 0.38, "PBEsol": 0.57}}, "from H₂O, leaving H₂": {"static": {"RPBE": 3.24, "r²SCAN": 2.85, "PBEsol": 3.18}, "with zero-point energies": {"RPBE": 3.02, "r²SCAN": 2.62, "PBEsol": 2.96}}}, "binding energy, eV": {"static": {"RPBE": 0.99, "r²SCAN": 1.07, "PBEsol": 1.05}, "with zero-point energies": {"RPBE": 0.99, "r²SCAN": 1.08, "PBEsol": 1.05}}, "agreement": "RPBE, r²SCAN and PBEsol put the static binding energy from 0.99 to 1.07 eV, a spread of 8% of RPBE's value.", "log₁₀ of the vacancies per host atom that would trap half of the guests": {"100 °C": {"RPBE": -14.3, "r²SCAN": -15.4, "PBEsol": -15.0}, "400 °C": {"RPBE": -8.3, "r²SCAN": -9.0, "PBEsol": -8.7}, "800 °C": {"RPBE": -5.6, "r²SCAN": -6.0, "PBEsol": -5.8}}, "log₁₀ of the solubility in this form, with vacancies in equilibrium": {"under O₂": {"100 °C": {"RPBE": -15.7, "r²SCAN": -8.8, "PBEsol": -11.3}, "400 °C": {"RPBE": -10.4, "r²SCAN": -6.5, "PBEsol": -7.9}, "800 °C": {"RPBE": -7.8, "r²SCAN": -5.4, "PBEsol": -6.3}}, "under H₂O and H₂": {"100 °C": {"RPBE": -42.5, "r²SCAN": -37.1, "PBEsol": -41.6}, "400 °C": {"RPBE": -24.0, "r²SCAN": -21.0, "PBEsol": -23.6}, "800 °C": {"RPBE": -15.3, "r²SCAN": -13.4, "PBEsol": -15.0}}}, "in RPBE": {"form": "The guest lies 1.56 Å from the nearest site, which is one of Co. Site with no atom of its own within 0.7 Å: Co (1.6 Å from the guest).", "guest's nearest atoms' distances, Å": {"Co": [1.92, 1.92, 1.92, 1.92, 2.02]}, "guest's Bader charge, e": -1.04, "guest's Bader volume, Å³": 9.1, "guest's moment, μB": 0.19, "change in the cell's moment, μB": -1.4, "quanta of the guest's vibrations, meV": [31, 56, 56], "relaxation volume, Å³": 3.7, "strain energy of the fixed cell, eV": 0.01, "atoms around the guest (x y z from it, Å)": "Co 0.00 -1.91 -0.20; Co 0.00 1.91 -0.20; Co -1.91 0.00 -0.20; Co 1.91 0.00 -0.20; Co 0.00 0.00 -2.02; Co -1.82 -1.82 1.59; Co -1.82 1.82 1.59; Co 1.82 -1.82 1.59; Co 1.82 1.82 1.59; Co -1.81 -1.81 -2.01; Co -1.81 1.81 -2.01; Co 1.81 -1.81 -2.01; Co 1.81 1.81 -2.01"}}}, "run_times": ["a perfect crystal, relaxed in r²SCAN in VASP, 2 runs (1 to 2 atoms): 142 to 189 s each on 32 vCPUs (AMD EPYC, Intel Xeon).", "a perfect crystal, relaxed in PBEsol in VASP, 2 runs (1 to 2 atoms): 55 to 140 s each on 32 vCPUs (AMD EPYC).", "a perfect crystal, relaxed in RPBE in VASP, 3 runs (1 to 2 atoms): 42 to 172 s each on 32 vCPUs (AMD EPYC).", "a reference gas, relaxed in r²SCAN in VASP, with its vibrations, 3 runs (2 to 3 atoms): 197 to 478 s each on 16 vCPUs (AMD EPYC).", "a reference gas, relaxed in PBEsol in VASP, with its vibrations, 3 runs (2 to 3 atoms): 195 to 297 s each on 16 vCPUs (AMD EPYC, Intel Xeon).", "a reference gas, relaxed in RPBE in VASP, with its vibrations, 3 runs (2 to 3 atoms): 90 to 297 s each on 16 vCPUs (AMD EPYC, Intel Xeon).", "single points in RPBE in VASP, with Bader charges by critic2, and RPBE's levels on the fine mesh, 5 runs (107 to 109 atoms): 2,041 to 5,252 s each on 32 vCPUs (AMD EPYC).", "a r²SCAN single point in VASP, on the coarse mesh, 5 runs (107 to 109 atoms): 2,964 to 9,179 s each on 16 vCPUs (AMD EPYC, Intel Xeon).", "a PBEsol single point in VASP, on the coarse mesh, 5 runs (107 to 109 atoms): 1,952 to 3,745 s each on 16 vCPUs (AMD EPYC, Intel Xeon).", "a search for forms and paths with the learned potential PET-MAD-S 1.6, which only proposes structures (109 atoms): 1,091 s on 8 vCPUs (AMD EPYC).", "a search for forms and paths with the learned potential PET-OMAD-S 1.0, which only proposes structures (109 atoms): 1,049 s on 8 vCPUs (AMD EPYC).", "the choice of the next runs, with any further paths from the learned potential PET-MAD-S 1.6, 3 runs: 3 s each on 4 vCPUs (AMD EPYC).", "a RPBE single point in VASP, to screen a proposed structure, 6 runs (108 to 109 atoms): 854 to 1,862 s each on 16 vCPUs (AMD EPYC, Intel Xeon).", "a RPBE relaxation in VASP, with the guest's force constants, 2 runs (108 to 109 atoms): 2,869 to 3,149 s each on 32 vCPUs (AMD EPYC).", "a RPBE search for a saddle in VASP, with the guest's force constants and a descent to its ends (109 atoms): 11,682 s on 32 vCPUs (AMD EPYC).", "a search for single sites' forms with the learned potential PET-MAD-S 1.6, which only proposes structures (107 atoms): 238 s on 4 vCPUs (AMD EPYC).", "a search for single sites' forms with the learned potential PET-OMat-S 1.0, which only proposes structures (107 atoms): 130 s on 4 vCPUs (AMD EPYC).", "a RPBE relaxation in VASP (107 atoms): 1,380 s on 32 vCPUs (AMD EPYC).", "a search for the guest's forms at a vacancy with the learned potential PET-MAD-S 1.6, which only proposes structures (108 atoms): 210 s on 8 vCPUs (AMD EPYC).", "a search for the guest's forms at a vacancy with the learned potential PET-OMAD-S 1.0, which only proposes structures (108 atoms): 110 s on 8 vCPUs (Intel Xeon)."]}